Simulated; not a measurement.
{"reaction": "Hf(N(CH3)2)3Cp + HOSiH2OSiH2OH → Hf(OSiH2OSiH2OH)(N(CH3)2)3 + CpH", "site": "HOSiH2OSiH2OH stands for a pair of neighbouring silanols. The surface is silica.", "what": "Exchange. It breaks Hf–C and H–O, and makes Hf–O and H–C.", "abbreviations": {"CpH": "cyclopentadiene, C5H6", "Cp": "cyclopentadienyl, C5H5"}, "about": "In area-selective deposition, unwanted growth often starts at a few sites or flaws of the surface that should stay bare. This is one first reaction at such a site, of a precursor, a fragment of one, an inhibitor, a co-reactant or a by-product. The second reactant is a small molecule that stands for one site of a surface, and its other groups only cap the bonds that would go on into the solid. It's free in the gas, so it lacks the solid's stiffness, crowding and neighbouring sites, and a cap that bends round and binds can set a value or a trend. Each molecule is taken as a monomer, though some dimerise, as many of Al's do. The entropies and rates are those of two free molecules, so they don't give a chance of sticking to a surface. The reaction was listed by rule, so the same pair may react faster in another way, and its molecules may never have been made. A complex may be held by a cap, and needn't be the lowest. Formulas show which atoms were joined at the start, and no multiple bonds.", "method": {"program": "PySCF 2.15.1, in Gaussian basis sets with density fitting. Elements beyond Kr have scalar-relativistic core potentials, and lighter ones no relativity.", "search": "The learned potential OrbMol-v2 searched each molecule's shapes, conformers and spins. It sought the path from random guesses with the bonds half made, and by drawing the free molecules together, and followed each saddle down on both sides. Isomers of one complex are taken to interconvert freely.", "structures": "The lowest few forms of each molecule and the lowest path's saddles were relaxed in ωB97X-D3(BJ), in def2-TZVP with def2-SVP on C and H. So were that path's intermediates, and the reactants' complex and the deepest one where the potential binds them by over 34 kJ/mol, in one whole spin. That functional also gave the harmonic vibrations (by finite differences), the dipoles, the Mayer bond orders and the Hirshfeld charges, whose free atoms are spherical, spin-restricted Hartree–Fock ones.", "energies": "Single points on those structures in def2-TZVPD, with no counterpoise correction. ωB97M-V is the main method, and each molecule has the spin that is lowest in it. Open shells are unrestricted, and so is a singlet saddle, pair's complex or molecule with a partly filled d shell, where ωB97X-D3(BJ) finds that lower. Those states were tested for stability only in that functional, from which the others start. The d⁰ molecules of Cr, Ru and Os were tested too, unless a doubt says otherwise, but are taken as open shells only where all four functionals prefer that by 8 kJ/mol or more, since exact exchange favours it. Other singlet molecules are restricted and untested. r²SCAN has no exact exchange, and usually puts barriers too low. Spin–orbit coupling is left out, but for the levels of free O, OH and halogen atoms, which are from separate first-order PBE0 runs in our DFT code.", "thermal_terms": "Ideal gases at 1 bar, of rigid rotors with unscaled harmonic vibrations, each in one conformer. The entropy of modes under about 100 cm⁻¹ is damped by Grimme's formula. All the methods share these terms.", "rates": "Transition-state theory from the free reactants over each saddle, with Eckart's tunnelling. That is in series with their meeting, as hard spheres 5 Å across, and with the products' parting, by detailed balance with such a meeting (or for a single product, with its falling apart at kT/h). They're forward rates, in the limit of high pressure, with any complex in a steady state. An error of 10 kJ/mol changes one eightfold at 300 °C. The shared entropies' error can be tenfold too, and isn't in the spread."}, "known_errors": ["Against measurements on small molecules, ωB97M-V missed three of our five marks. Its reaction enthalpies are off by 7 kJ/mol on average (8%) in 27 cases with no transition metal, which passed, and by 20 (24%) in 14 with one, which missed. Its 16 rates of abstraction are off threefold on average, which passed. Its 12 other rates are off twentyfold, and their changes between like cases by 106%, which missed. The worst are its only two of transition metals: Ti(NMe2)4 with NH3 is ten million times too slow, for no known reason, and Fe(CO)4 with H2, which changes spin, 20,000 times too fast. Its 20 activation energies are off by 7 kJ/mol (42%), which missed. In that order CCSD(T), which lacks that Ti case, is off by 6%, 16%, elevenfold, eightfold and 21%. Four more cases have no calculated rate. Nearly all the rates are of silanes and germanes, and none is of Mo, W, Ru, Rh or Ir, nor of an exchange between centres, a silylation, an addition to an oxo or a transfer of O.", "In 47 random cases with a rate, most of them small, a separate search from other random starts gave one over ten times higher in 1 (2%), by 300,000 times, and over ten times lower in 2.", "DFT refines only the potential's lowest saddle for a stage, unless that fails. ", "No site's model was checked against a measurement on a surface. So a small difference between two sites may be chance."], "molecules": {"Hf(N(CH3)2)3Cp": {"spin": "singlet", "reacting_bonds": ["Hf–C 2.51 Å, order 0.35; summed over that group's 5 donor atoms, 1.60"], "charges_e": ["Hf +0.63"], "dipole_D": 0.23, "symmetry_number": 1}, "HOSiH2OSiH2OH": {"spin": "singlet", "reacting_bonds": ["H–O 0.97 Å, order 0.93"], "dipole_D": 2.44, "symmetry_number": 1}, "Hf(OSiH2OSiH2OH)(N(CH3)2)3": {"spin": "singlet", "reacting_bonds": ["Hf–O 2.00 Å, order 0.89"], "charges_e": ["Hf +0.74"], "dipole_D": 1.96, "symmetry_number": 1}, "CpH": {"spin": "singlet", "reacting_bonds": ["H–C 1.11 Å, order 0.92"], "dipole_D": 0.49, "symmetry_number": 2}}, "reaction_enthalpy_at_298_K_kJ_mol": {"ωB97M-V": -39.5, "PW6B95-D3(BJ)": -31.0, "PBE0-D3(BJ)": -40.3, "r²SCAN-D4": -47.5, "range": "16.5 kJ/mol, 42% of their mean size", "signs": "agree"}, "of_which_zero_point_kJ_mol": -2.6, "reaction_entropy_at_298_K_J_mol_K": -15.9, "ωB97M-V_reaction_free_energy_at_1_bar_kJ_mol": {"100 °C": -33.2, "200 °C": -30.8, "300 °C": -28.2, "400 °C": -25.4}, "paths": [{"whole_spin": "singlet", "tries": 224, "path": "The lowest found. A lower one may exist.", "stages": [{"saddle_between": "the reactants' complex and the products' complex, by descents on the potential, whose saddle is like this one", "imaginary_mode_cm-1": "1256i", "enthalpy_over_the_free_reactants_at_298_K_kJ_mol": {"ωB97M-V": 10.3, "PW6B95-D3(BJ)": 14.4, "PBE0-D3(BJ)": 8.3, "r²SCAN-D4": -2.5, "range": "16.9 kJ/mol, 190% of their mean size", "signs": "differ"}, "of_which_zero_point_kJ_mol": -9.1, "entropy_at_298_K_J_mol_K": -225.1, "parting": ["Hf–C 2.72 Å, order 0.34; summed over that group's 5 donor atoms, 0.62", "H–O 1.22 Å, order 0.38"], "forming": ["Hf–O 2.16 Å, order 0.53", "H–C 1.43 Å, order 0.46"], "other_bonds_between_the_two": ["Hf–O 2.41 Å, order 0.30"], "charge_on_the_first_reactants_atoms_e": -0.08, "structure_Å": "Hf 0.00 0.00 0.00; C -0.42 -1.80 2.33; H 0.38 -2.21 1.69; H -1.19 -2.60 2.45; H 0.02 -1.62 3.33; N -0.97 -0.59 1.74; C -2.00 -0.01 2.59; H -2.45 0.87 2.11; H -1.59 0.32 3.57; H -2.81 -0.73 2.81; C 1.28 -2.30 -1.64; H 1.71 -3.15 -1.07; H 2.05 -1.52 -1.69; H 1.09 -2.65 -2.67; N 0.07 -1.80 -1.01; C -0.97 -2.81 -1.03; H -0.61 -3.77 -0.63; H -1.35 -3.01 -2.06; H -1.84 -2.51 -0.42; C 3.03 0.54 -0.31; H 3.48 1.52 -0.07; H 2.67 0.60 -1.35; H 3.84 -0.22 -0.27; N 1.94 0.22 0.59; C 2.38 0.26 1.97; H 2.79 1.25 2.24; H 3.17 -0.50 2.18; H 1.54 0.06 2.66; C 0.03 3.60 -1.16; H 0.58 4.23 -1.86; C -1.41 3.50 -1.07; H -2.11 3.83 -1.84; C -1.73 2.85 0.10; H -2.74 2.58 0.42; C -0.51 2.55 0.81; H -0.43 2.14 1.82; C 0.55 3.09 0.07; H 1.61 3.05 0.35; O -2.34 0.01 -0.60; H -2.65 -0.57 0.11; Si -3.13 0.09 -2.07; H -3.98 -1.12 -2.18; H -3.93 1.32 -2.12; O -1.99 0.09 -3.22; Si -0.42 0.55 -3.33; H 0.37 -0.59 -3.83; H -0.35 1.69 -4.28; O 0.13 1.07 -1.88; H 0.15 2.26 -1.65"}], "lowest_complexes_found": [{"what": "the reactants' complex", "enthalpy_over_the_free_reactants_at_298_K_kJ_mol": {"ωB97M-V": -83.6, "PW6B95-D3(BJ)": -83.2, "PBE0-D3(BJ)": -77.0, "r²SCAN-D4": -74.4, "range": "9.2 kJ/mol, 12% of their mean size", "signs": "agree"}, "entropy_at_298_K_J_mol_K": -245.4, "parting": ["Hf–C 2.50 Å, order 0.38; summed over that group's 5 donor atoms, 1.77", "H–O 0.97 Å, order 0.89"], "forming": ["Hf–O 2.24 Å, order 0.37", "H–C 3.15 Å, order 0.00"], "other_bonds_between_the_two": ["N–Si 1.97 Å, order 0.59"], "charge_on_the_first_reactants_atoms_e": 0.14}, {"what": "the products' complex", "enthalpy_over_the_free_reactants_at_298_K_kJ_mol": {"ωB97M-V": -80.0, "PW6B95-D3(BJ)": -71.6, "PBE0-D3(BJ)": -75.3, "r²SCAN-D4": -78.2, "range": "8.4 kJ/mol, 11% of their mean size", "signs": "agree"}, "entropy_at_298_K_J_mol_K": -199.5, "parting": ["Hf–C 4.17 Å, order 0.00; summed over that group's 5 donor atoms, 0.02", "H–O 2.37 Å, order 0.00"], "forming": ["Hf–O 2.02 Å, order 0.81", "H–C 1.11 Å, order 0.90"], "other_bonds_between_the_two": ["Hf–O 2.41 Å, order 0.27"], "charge_on_the_first_reactants_atoms_e": 0.18}]}], "rates": {"°C": [100, 200, 300, 400], "log10_rate_constant_cm3_per_molecule_and_s": {"ωB97M-V": [-19.2, -18.9, -18.6, -18.3], "PW6B95-D3(BJ)": [-19.8, -19.3, -18.9, -18.6], "PBE0-D3(BJ)": [-19.0, -18.7, -18.4, -18.2], "r²SCAN-D4": [-17.8, -17.7, -17.6, -17.5], "range": [2.0, 1.6, 1.3, 1.1]}, "ωB97M-V_log10_chance_per_collision": [-9.6, -9.3, -9.0, -8.8], "ωB97M-V_limited_at_300_°C_by": "a saddle", "ωB97M-V_tunnelling_factor_at_the_highest_saddle": [2.4, 1.8, 1.5, 1.4]}, "doubts": ["Some of these results are doubtful; see the notes after them."], "notes_on_the_results": {"doubts": ["In the product the new group has bent back and binds the metal again (Hf–O 2.46 Å, order 0.29), which lowers its enthalpy and entropy. A surface may not allow that, unless it's by a neighbouring group of the site itself.", "The proton passes straight from the first OH. ", "The highest saddle is also held by another of the model's groups (Hf–O 2.41 Å, order 0.30). Unless that is a neighbouring group of the site itself, a surface may not offer it, so the saddle may lie too low.", "In ωB97X-D3(BJ) Hf(OSiH2OSiH2OH)(N(CH3)2)3 has a singlet form at least 103 kJ/mol lower, in which one O–H bond has parted and a new N–H bond has formed, so it may not last."]}, "run_times": ["search over shapes, conformers and spins, with the learned potential OrbMol-v2, 2 runs (38 atoms): 230 to 324 s each on 16 vCPUs (AMD EPYC).", "ωB97X-D3(BJ) relaxations and vibrations, and single points in four functionals, in PySCF (38 atoms): 7,710 s on 16 vCPUs (AMD EPYC).", "search over shapes, conformers and spins, with the learned potential OrbMol-v2, 2 runs (11 atoms): 20 to 36 s each on 4 vCPUs (AMD EPYC, Intel Xeon).", "ωB97X-D3(BJ) relaxations and vibrations, and single points in four functionals, in PySCF (11 atoms): 267 s on 8 vCPUs (AMD EPYC).", "ωB97X-D3(BJ) relaxations and vibrations, and single points in four functionals, in PySCF (38 atoms): 7,216 s on 32 vCPUs (Intel Xeon).", "ωB97X-D3(BJ) relaxations and vibrations, and single points in four functionals, in PySCF (11 atoms): 154 s on 4 vCPUs (AMD EPYC).", "search for a reaction's path, with the learned potential OrbMol-v2 (49 atoms): 3,897 s on 16 vCPUs (AMD EPYC).", "ωB97X-D3(BJ) saddle search and vibrations, and single points in four functionals, in PySCF (49 atoms): 18,274 s on 32 vCPUs (Intel Xeon).", "ωB97X-D3(BJ) relaxation of a complex, its vibrations, and single points in four functionals, in PySCF, 2 runs (49 atoms): 16,935 to 20,196 s each on 32 vCPUs (AMD EPYC).", "search for a reaction's path, with the learned potential OrbMol-v2 (49 atoms): 2,953 s on 32 vCPUs (AMD EPYC)."]}